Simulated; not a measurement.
{"material": "Cmcm InVO₄(010) on P6₃/mmc WSe₂(0001)", "family": "junctions of semiconductors and insulators", "design": {"substrate": "WSe2", "film": "InVO4", "fit": 1}, "method": "One abrupt interface between two stoichiometric slabs in vacuum, at 0 K, with the film strained to the substrate. Indices are on the axes of each space group's standard setting. Each crystal was relaxed beforehand in r²SCAN+rVV10 in VASP. The learned potential PET-MAD ranked its faces and endings, and with D3 chose the arrangement, and but for magnetic metals and some other magnets set the film's thinning and inner displacements and each slab's far face, which DFT holds as they are. r²SCAN+rVV10 in our DFT code (PAW, 480 eV, dipole correction) relaxed up to 6 Å on each side of the interface, and the same atoms of each slab alone, for up to three pairs of endings. The values are those of the pair with the highest work of separation less the cost of its two cuts, which is the potential's less what the bare slabs gain in DFT. Band edges are those of the unstrained bulk crystals in HSE06, plus any spin–orbit shift from r²SCAN in VASP, lined up by the atoms' potentials in each slab's middle, and followed to the interface along any field there.", "check_against_measurements": {"summary": "The valence offsets were compared with published measurements on 103 pairs, whatever face was measured, and the conduction offsets on 40, many of them derived from measured gaps. They were 0.91 and 0.93 eV off (root mean square). Half of the valence offsets were within 0.38 eV, but 19 missed by over 1 eV, and the worst by 3.9 eV. Sorted afterwards, those with a face that is said to be made neutral by a partly filled plane, or with a warning of a field, did no better than predicting no change, and those with a gap of over 6 eV were about 1.2 eV off. The work and the dipole are unchecked. About a fifth of the library was added after this comparison: most of its magnets, ordered alloys and semimetals, every crystal of over 24 atoms, and those with Pr, Nd or a noble gas.", "properties": {"valence offset": {"bar": "missed, with a mean error in a change of 0.92 eV, against a bar of 0.35 and 1.76 for predicting no change", "least_change_taken_as_resolved": "0.95 eV"}, "conduction offset": {"bar": "missed, with a mean error in a change of 0.70 eV, against a bar of 0.35 and 1.42 for predicting no change", "least_change_taken_as_resolved": "0.95 eV"}}}, "warnings": ["Nothing tests how far the two crystals would react in time, or whether this interface could be grown. Other faces, endings or oxygen contents can give very different values."], "caution": "Some of these results are doubtful; see the notes after them.", "substrate": {"formula": "WSe2", "space_group": "P6_3/mmc", "lattice_lengths_A": [3.299, 3.299, 13.083], "face": "(0001)", "cells_in_the_ending": 1, "outer_planes_before_relaxing": "Se, W at 1.7 Å", "on_the_relaxed_bare_face": "each element's outermost atom lies at a depth of 0.0 Å for Se and 1.7 Å for W", "hse06_gap_eV": 1.42, "r2scan_rvv10_gap_without_spin_orbit_coupling_eV": 1.12, "spin_orbit_coupling_included": true, "bare_ionisation_energy_eV": 5.12, "bare_electron_affinity_eV": 3.7}, "film": {"formula": "InVO4", "space_group": "Cmcm", "lattice_lengths_A": [5.751, 8.446, 6.621], "face": "(010)", "cells_in_the_ending": 1, "outer_planes_before_relaxing": "O₂, V at 0.9 Å, In₂O₂ at 2.0 Å, O₂ at 2.3 Å", "on_the_relaxed_bare_face": "each element's outermost atom lies at a depth of 0.0 Å for O, 1.1 Å for V and 2.0 Å for In", "note": "The lattice lengths are the unstrained crystal's, and the bare levels the strained film's.", "hse06_gap_eV": 4.65, "r2scan_rvv10_gap_without_spin_orbit_coupling_eV": 3.53, "spin_orbit_coupling_included": true, "bare_ionisation_energy_eV": 9.68, "bare_electron_affinity_eV": 5.03}, "fit": "1 cell of InVO₄(010) on 4 of WSe₂(0001), with [100] along [1-100], in 37.7 Å² and 108 atoms; the film is strained by −0.3% and −0.6% in the plane and +1.0% along its normal", "values": {"valence_offset_eV": -4.19, "conduction_offset_eV": -0.96, "work_of_separation_J_per_m2": 0.19, "shortest_distance_across_A": 3.12, "interface_dipole_eV": 0.37, "alignment": "staggered (type II), with the lower conduction edge in InVO₄ and the higher valence edge in WSe₂"}, "standard_errors": {"valence_offset_eV": 0.2, "conduction_offset_eV": 0.2, "interface_dipole_eV": 0.2}, "definitions": {"valence_offset_eV": "The film's valence edge less the substrate's.", "conduction_offset_eV": "The film's conduction edge less the substrate's.", "work_of_separation_J_per_m2": "The energy to part the interface into two relaxed slabs, with the film still strained.", "shortest_distance_across_A": "The shortest distance between an atom of the substrate and one of the film.", "interface_dipole_eV": "How far joining raises the film's levels against the substrate's, from where a common vacuum level puts them.", "standard_errors": "Rough allowances for tied endings, a field in a slab, charge in r²SCAN's bands or a semimetal's gap on the k-mesh. They aren't statistical, and leave out the method's own error."}, "search": ["the learned potential PET-MAD, with D3's dispersion, relaxed 32 placings, and has a work of separation of 0.36 J/m² for this one", "WSe₂ ends, before relaxing and in one cell of its face, in Se, W at 1.7 Å", "InVO₄ ends, before relaxing and in one cell of its face, in O₂, V at 0.9 Å, In₂O₂ at 2.0 Å, O₂ at 2.3 Å"], "other_endings": [], "bonding": "shortest distance across 3.12 Å (O–Se, the film's atom first); contacts within 1.17 times their covalent radii and 0.7 Å of both atoms' shortest: none", "structure": {"cell_A": [[0.0, 5.715, 0.0], [-6.599, 0.0, 0.0], [0.0, 0.0, 60.48]], "symbols": "Se W Se Se W Se Se W Se Se W Se Se W Se Se W Se Se W Se Se W Se Se W Se Se W Se Se W Se Se W Se Se W Se Se W Se Se W Se Se W Se O O V O O In In O O V O O O O V O O In In O O V O O O O V O O In In O O V O O O O V O O In In O O V O O O O V O O In In O O V O O", "substrate_atoms": 48, "positions_from_the_learned_potential_A": [[-1.64, 0.95, 6.69], [-3.3, 1.9, 8.35], [-1.65, 0.95, 10.01], [-3.3, 1.9, 13.33], [-1.65, 0.95, 14.99], [-3.3, 1.9, 16.66], [-1.65, 0.95, 19.87], [-3.3, 1.9, 21.53], [-1.65, 0.95, 23.2], [-4.92, 2.86, 26.41], [-3.27, 1.9, 28.06], [-4.92, 2.86, 29.73], [-3.29, 3.8, 6.69], [-4.95, 4.76, 8.35], [-3.3, 3.8, 10.01], [-4.95, 4.76, 13.33], [-3.3, 3.81, 14.99], [-4.95, 4.76, 16.66], [-3.3, 3.81, 19.87], [-4.95, 4.76, 21.53], [-3.3, 3.81, 23.2], [-6.56, 5.71, 26.41], [-4.92, 4.77, 28.07], [-6.56, 5.71, 29.74], [-4.94, 0.95, 6.69], [-6.59, 1.9, 8.35], [-4.95, 0.95, 10.01], [-0.0, 1.9, 13.33], [-4.95, 0.95, 14.99], [-0.0, 1.9, 16.66], [-4.95, 0.95, 19.87], [-0.0, 1.9, 21.53], [-4.95, 0.95, 23.2], [-1.61, 2.86, 26.41], [-6.56, 1.9, 28.06], [-1.62, 2.86, 29.72], [-6.59, 3.8, 6.69], [-1.65, 4.76, 8.35], [-6.59, 3.8, 10.01], [-1.65, 4.76, 13.33], [-0.0, 3.81, 14.99], [-1.65, 4.76, 16.66], [-0.0, 3.81, 19.87], [-1.65, 4.76, 21.53], [-0.0, 3.81, 23.2], [-3.26, 5.71, 26.41], [-1.61, 4.77, 28.07], [-3.26, 0.0, 29.72], [-0.79, 4.53, 53.77], [-4.72, 4.53, 53.79], [-6.05, 4.52, 52.88], [-6.04, 0.35, 51.83], [-6.04, 2.98, 51.84], [-1.05, 1.67, 51.52], [-4.43, 1.66, 51.53], [-2.74, 3.01, 51.47], [-2.74, 0.32, 51.47], [-2.74, 4.52, 50.5], [-1.4, 4.52, 49.52], [-4.07, 4.53, 49.52], [-0.83, 1.66, 49.42], [-4.65, 1.68, 49.42], [-6.04, 1.67, 48.51], [-6.06, 3.14, 47.55], [-6.02, 0.2, 47.55], [-1.09, 4.53, 47.36], [-4.39, 4.53, 47.35], [-2.72, 0.2, 47.16], [-2.75, 3.14, 47.17], [-2.74, 1.67, 46.17], [-1.39, 1.72, 45.21], [-4.09, 1.61, 45.2], [-0.79, 4.47, 45.24], [-4.69, 4.58, 45.24], [-6.04, 4.53, 44.27], [-6.06, 0.28, 43.28], [-6.02, 3.06, 43.28], [-1.09, 1.67, 43.09], [-4.39, 1.67, 43.09], [-2.72, 3.06, 42.9], [-2.75, 0.28, 42.9], [-2.74, 4.53, 41.91], [-1.39, 4.58, 40.94], [-4.09, 4.47, 40.94], [-0.79, 1.61, 40.98], [-4.69, 1.73, 40.97], [-6.04, 1.67, 40.01], [-6.06, 3.14, 39.01], [-6.02, 0.2, 39.02], [-1.09, 4.53, 38.83], [-4.39, 4.53, 38.82], [-2.72, 0.2, 38.63], [-2.75, 3.14, 38.63], [-2.74, 1.67, 37.68], [-1.35, 1.68, 36.76], [-4.13, 1.66, 36.76], [-0.78, 4.53, 36.64], [-4.71, 4.52, 36.64], [-6.04, 4.52, 35.67], [-6.04, 0.32, 34.68], [-6.05, 3.01, 34.67], [-1.13, 1.65, 34.69], [-4.36, 1.68, 34.69], [-2.73, 2.97, 34.28], [-2.77, 0.34, 34.33], [-2.77, 4.53, 33.28], [-1.46, 4.59, 32.34], [-4.14, 4.5, 32.42]], "relaxed_positions_A": [[-1.64, 0.95, 6.69], [-3.3, 1.9, 8.35], [-1.65, 0.95, 10.01], [-3.3, 1.9, 13.33], [-1.65, 0.95, 14.99], [-3.3, 1.9, 16.66], [-1.65, 0.95, 19.87], [-3.3, 1.9, 21.53], [-1.65, 0.95, 23.2], [-4.89, 2.85, 26.47], [-3.24, 1.9, 28.12], [-4.89, 2.85, 29.79], [-3.29, 3.8, 6.69], [-4.95, 4.76, 8.35], [-3.3, 3.8, 10.01], [-4.95, 4.76, 13.33], [-3.3, 3.81, 14.99], [-4.95, 4.76, 16.66], [-3.3, 3.81, 19.87], [-4.95, 4.76, 21.53], [-3.3, 3.81, 23.2], [-6.54, 5.71, 26.47], [-4.89, 4.76, 28.13], [-6.53, 5.71, 29.8], [-4.94, 0.95, 6.69], [-6.59, 1.9, 8.35], [-4.95, 0.95, 10.01], [0.0, 1.9, 13.33], [-4.95, 0.95, 14.99], [0.0, 1.9, 16.66], [-4.95, 0.95, 19.87], [0.0, 1.9, 21.53], [-4.95, 0.95, 23.2], [-1.59, 2.85, 26.47], [-6.54, 1.89, 28.13], [-1.59, 2.84, 29.79], [-6.59, 3.8, 6.69], [-1.65, 4.76, 8.35], [-6.59, 3.8, 10.01], [-1.65, 4.76, 13.33], [0.0, 3.81, 14.99], [-1.65, 4.76, 16.66], [0.0, 3.81, 19.87], [-1.65, 4.76, 21.53], [0.0, 3.81, 23.2], [-3.24, 5.7, 26.47], [-1.58, 4.76, 28.13], [-3.23, 0.0, 29.79], [-0.82, 4.53, 53.73], [-4.74, 4.54, 53.76], [-6.07, 4.53, 52.85], [-6.07, 0.35, 51.79], [-6.06, 2.98, 51.81], [-1.08, 1.67, 51.49], [-4.46, 1.67, 51.49], [-2.77, 3.01, 51.44], [-2.76, 0.33, 51.44], [-2.77, 4.53, 50.46], [-1.43, 4.53, 49.48], [-4.1, 4.53, 49.48], [-0.85, 1.67, 49.38], [-4.68, 1.69, 49.38], [-6.06, 1.67, 48.48], [-6.08, 3.14, 47.51], [-6.05, 0.21, 47.51], [-1.11, 4.53, 47.32], [-4.41, 4.53, 47.32], [-2.75, 0.21, 47.13], [-2.78, 3.14, 47.13], [-2.76, 1.67, 46.14], [-1.42, 1.73, 45.17], [-4.11, 1.62, 45.17], [-0.81, 4.47, 45.21], [-4.72, 4.59, 45.21], [-6.06, 4.53, 44.24], [-6.08, 0.28, 43.25], [-6.05, 3.06, 43.25], [-1.11, 1.68, 43.06], [-4.41, 1.67, 43.06], [-2.75, 3.06, 42.87], [-2.78, 0.28, 42.87], [-2.76, 4.53, 41.87], [-1.42, 4.58, 40.91], [-4.11, 4.48, 40.91], [-0.81, 1.62, 40.94], [-4.72, 1.73, 40.94], [-6.06, 1.67, 39.97], [-6.08, 3.14, 38.98], [-6.05, 0.21, 38.98], [-1.11, 4.53, 38.79], [-4.41, 4.53, 38.79], [-2.75, 0.21, 38.6], [-2.78, 3.14, 38.6], [-2.77, 1.68, 37.64], [-1.37, 1.69, 36.74], [-4.16, 1.67, 36.74], [-0.8, 4.53, 36.63], [-4.72, 4.52, 36.63], [-6.06, 4.51, 35.65], [-6.07, 0.3, 34.67], [-6.07, 3.0, 34.67], [-1.15, 1.64, 34.65], [-4.39, 1.65, 34.64], [-2.76, 2.95, 34.29], [-2.77, 0.31, 34.44], [-2.81, 4.54, 33.34], [-1.52, 4.64, 32.39], [-4.2, 4.59, 32.53]], "largest_force_eV_per_A": 0.041}, "notes_on_the_results": {"warnings": ["Alone, the slab of InVO₄ has states deep in its gap, as a face that isn't fully reconstructed does. Its bare levels, the dipole and the work may therefore be far from a real surface's, and so may the line-up where the crystals hardly bond.", "In r²SCAN's narrower gaps the two crystals' bands overlap, so charge that passes between them may make the offsets too small.", "The joined cell has rearranged, moving an atom of Se in WSe₂ by 1.9 Å, and another search could end elsewhere.", "Alone, the slab of WSe₂ has rearranged, moving an atom of Se by 1.9 Å, much as in the joined cell. Its bare levels are that slab's, and the work is measured against it.", "Alone, the slab of InVO₄ has rearranged, moving an atom of O by 1.2 Å. Its bare levels are that slab's, and the work is measured against it."]}, "run_times": ["structure search with the learned potential PET-MAD and D3 (108 atoms): 168 s on 16 vCPUs (Intel Xeon).", "r²SCAN+rVV10 potentials and edges of a bulk crystal in our DFT code, 2 runs (6 to 12 atoms): 6 to 9 s each on 16 vCPUs (AMD EPYC).", "HSE06 band edges of a bulk crystal in our DFT code, 2 runs (6 to 12 atoms): 11 to 15 s each on 16 vCPUs (AMD EPYC, Intel Xeon).", "r²SCAN+rVV10 relaxation of a slab in our DFT code, 3 runs (48 to 108 atoms): 87 to 411 s each on 16 vCPUs (AMD EPYC, Intel Xeon).", "r²SCAN+rVV10 single point of a slab in our DFT code, 3 runs (48 to 108 atoms): 37 to 208 s each on 16 vCPUs (AMD EPYC)."]}